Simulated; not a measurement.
{"property": "local vibrational modes of a defect", "host": "wurtzite GaN", "formula": "GaN", "defect": "Mn on a site of Ga paired with P on a site of N", "symbol": "Mn_Ga–P_N", "charge": "+1", "space_group_of_the_host": "P6_3mc", "series": ["Local modes of P on a site of N paired with another defect, in wurtzite GaN", "Local modes of Mn_Ga–P_N in wurtzite GaN, by charge", "Local modes of Mn_Ga–P_N(+1) across hosts"], "method": "Every value is calculated by DFT, and not measured, in the plane-wave PAW program VASP 6.6.1, and is in the meta-GGA r²SCAN unless it's under another method's name. The cell has 72 sites, on the lattice of r²SCAN in our DFT code, with one mean-value k-point, a cutoff of 500 eV and the PAW files Ga_d_GW, Mn_pv, N_GW_new and P_GW. Its charge has a uniform background, and its forces no correction for that. Each run began with a rough one in PBEsol, from neutral atoms, whose mismatch in charge can set off a BRMIX warning there. The form and spin that it starts from were the lowest at this charge in HSE06, in a search of many sites, shapes and spins in our DFT code, on an earlier build, in which this charge is stable for some Fermi levels. That leaves out states whose carrier spreads into the host's bands. Such a search misses a lower form in about 4% of cases. r²SCAN relaxed that start, and moved the light atom (P#1) by ±0.02 Å along three axes. The other force constants began as the perfect supercell's in r²SCAN, with guessed springs for new bonds. Those that a local mode needs were then calculated, by further moves along it, until at least 95% of it lay along calculated moves. That analysis is by our own code. To compare methods, the screened hybrid HSE06 and the GGAs PBEsol and RPBE were each set to relax the defect in that cell, and to move it there along the highest of those modes, up to three (only the highest of a degenerate set), allowing for a small change in their shape. All keep that one lattice. Each method's own would change its values. There is no dispersion term, spin–orbit coupling, temperature or zero-point expansion of the lattice.", "lab_check": "For modes of heavier atoms, r²SCAN passed a check against 45 measured lines in semiconductors, with none in an oxide. It found no mode for one. Its harmonic values of the rest were 2.0% off on average and 9% at worst, and its changes between defects in one host were 8% off, with the right sign in 269 of the 270 that were over 3%. HSE06 was about 2% off, and PBEsol and RPBE 3 to 4% too low. Over both H and heavier atoms, 45 isotope shifts were 4.6% off. Most of the measured lines were read in abstracts, reviews and tables, and no mode in a gap of the host's bands was among them.", "known_error": "In 95 defects in oxides, nitrides and other crystals with wide gaps, a cell of about twice this size changed local modes by 0.5% on average and 2.6% at most, but for one that relaxed otherwise. A 2×2×2 k-mesh changed those of about 120 defects by 0.2% on average and 3% at most. Harder PAW files at 950 eV changed 115 defects' modes by 0.5% on average and 7% at most. Moving every atom changed three defects' by at most 0.2%. A mode near a band's edge can count as local in one cell and not in another, and one can be missed if it's weakly localised, above all in a gap, or if it lies mostly on a displaced neighbour. Under 1,000 cm⁻¹ HSE06's values, which come from its forces, are now and then rough. ", "definitions": "A local mode here lies outside the perfect crystal's phonon bands (over 1% above their top, or in a gap and 2.5% clear of them), and has at least 30% of its kinetic energy on the light atoms and their neighbours. The defect's other atoms may have modes of their own, which are given apart, and only where they were calculated and lie over 2% above the bands. The point group is that of the atoms within about 3 Å of the defect, to 0.05 Å. Modes that it makes degenerate are given as one, at their mean, since the cell's shape and its k-points can split them, and can lower the point group too. Wavenumbers are harmonic unless they're called anharmonic, and are for each element's commonest isotope. Whether a mode shows in infrared absorption or Raman scattering isn't calculated. A light atom's force constants and own wavenumbers are with every other atom held, along its three principal axes, and aren't lines of a spectrum. Its quartiles are those of the wavenumbers among which its kinetic energy along that axis is shared once all atoms move. Inside the host's bands these are rough, since they rest mostly on the perfect crystal's force constants, and are no sharp lines. A small v is a vacancy.", "structure_in_r²SCAN": {"shape": "One Mn lies 0.43 Å from a 4-fold site of Ga, with 3 N at 1.88 Å and 1 P at 2.18 Å. One P lies on a 4-fold site of N, with 1 Mn at 2.18 Å and 3 Ga at 2.24 to 2.25 Å. Those two atoms are 2.18 Å apart.", "point_group": "Cs, but within 0.15 Å of C3v", "atoms_Å": {"P#1": "0.000 0.000 0.000", "Mn#2": "0.042 0.027 -2.183", "Ga#3": "-0.013 2.059 0.885", "Ga#4": "1.776 -1.046 0.885", "Ga#5": "-1.790 -1.030 0.887"}, "largest_force_left_eV/Å": 0.009}, "electrons_in_r²SCAN": {"net_spin_μB": 3, "moments_in_the_atoms'_spheres_μB": {"P#1": -0.07, "Mn#2": 2.83}, "least_gap_within_one_spin_at_the_k_point_eV": 0.84, "energies_of_other_net_spins_above_it_unrelaxed_eV": {"1 μB": 0.64, "5 μB": 1.64}}, "top_of_the_host's_phonon_bands_in_r²SCAN": "742 cm⁻¹, from the force constants of a perfect cell of 156 sites. Those lack the long-range field of the longest longitudinal optical waves, which may lie higher, or in a gap. Without that field a gap among the optical bands can also close, and a mode in it then isn't listed.", "local_modes": [{"r²SCAN_wavenumber_cm⁻¹": 458, "degeneracy": 1, "lies": "in the gap between the host's phonon bands, from 342 to 538 cm⁻¹", "motion": "It mainly stretches Mn#2–P#1.", "shares_of_its_kinetic_energy": {"P#1": 0.71, "Mn#2": 0.2, "Ga#3": 0.02}, "moves_for_a_longest_of_1": {"P#1": "0.02 0.06 1.00", "Mn#2": "0.00 0.00 -0.40", "Ga#3": "0.00 -0.10 -0.07", "Ga#4": "-0.07 0.04 -0.06", "Ga#5": "0.06 0.03 -0.05"}, "changes_of_bonds_with_those_moves": {"P#1–Mn#2": 1.39, "P#1–Ga#3": -0.57, "P#1–Ga#4": -0.48, "P#1–Ga#5": -0.43}, "direction_of_P#1's_move": "4° from the c axis", "by_method_cm⁻¹": {"r²SCAN": 458, "HSE06": 444, "PBEsol": 449, "RPBE": 458}, "methods'_range_as_%_of_their_mean": 3.1}, {"r²SCAN_wavenumber_cm⁻¹": 436, "degeneracy": 1, "lies": "in the gap between the host's phonon bands, from 342 to 538 cm⁻¹", "shares_of_its_kinetic_energy": {"P#1": 0.74, "Ga#3": 0.13, "Ga#4": 0.09}, "moves_for_a_longest_of_1": {"P#1": "0.35 -0.94 0.05", "Ga#3": "-0.01 0.26 0.10", "Ga#4": "-0.18 0.13 -0.08", "Ga#5": "0.03 0.04 -0.02"}, "changes_of_bonds_with_those_moves": {"P#1–Ga#3": 1.12, "P#1–Ga#4": -0.97, "P#1–Ga#5": -0.23}, "direction_of_P#1's_move": "87° from the c axis", "by_method_cm⁻¹": {"r²SCAN": 436, "HSE06": 435, "PBEsol": 413, "RPBE": 426}, "methods'_range_as_%_of_their_mean": 5.2}, {"r²SCAN_wavenumber_cm⁻¹": 433, "degeneracy": 1, "lies": "in the gap between the host's phonon bands, from 342 to 538 cm⁻¹", "shares_of_its_kinetic_energy": {"P#1": 0.75, "Ga#5": 0.14, "Ga#4": 0.06}, "moves_for_a_longest_of_1": {"P#1": "0.94 0.35 -0.04", "Ga#3": "-0.02 -0.10 -0.04", "Ga#4": "-0.16 0.08 -0.06", "Ga#5": "-0.24 -0.13 0.10"}, "changes_of_bonds_with_those_moves": {"P#1–Ga#3": -0.4, "P#1–Ga#4": -0.76, "P#1–Ga#5": 1.21}, "direction_of_P#1's_move": "88° from the c axis", "by_method_cm⁻¹": {"r²SCAN": 433, "HSE06": 433, "PBEsol": 412, "RPBE": 423}, "methods'_range_as_%_of_their_mean": 5.1}], "light_atoms_in_r²SCAN": [{"atom": "P#1", "neighbours_Å": {"Mn#2": 2.183, "Ga#3": 2.241, "Ga#4": 2.244, "Ga#5": 2.248}, "principal_axes": [{"axis": "0.01 0.09 1.00", "force_constant_eV/Å²": 19.2, "own_wavenumber_cm⁻¹": 411, "quartiles_cm⁻¹": [330, 460, 460]}, {"axis": "0.10 0.99 -0.09", "force_constant_eV/Å²": 17.9, "own_wavenumber_cm⁻¹": 397, "quartiles_cm⁻¹": [430, 440, 440]}, {"axis": "0.99 -0.10 0.00", "force_constant_eV/Å²": 17.8, "own_wavenumber_cm⁻¹": 396, "quartiles_cm⁻¹": [430, 430, 430]}]}], "bonds_by_method_Å": {"P#1–Mn#2": {"r²SCAN": 2.183, "HSE06": 2.21, "PBEsol": 2.16, "RPBE": 2.166}}, "host_crystal": {"primitive_cell_Å": ["3.1839 0.0000 0.0000", "-1.5920 2.7574 0.0000", "0.0000 0.0000 5.1846"], "supercell_matrices": {"72 sites": [[-2, 1, 1], [2, -1, 1], [3, 3, 1]]}}, "run_times": ["r²SCAN relaxation, force constants and local modes, in VASP, in the small cell (72 atoms): 3,174 s on 16 vCPUs (AMD EPYC).", "HSE06 relaxation and displacements, in VASP, in the small cell (72 atoms): 9,103 s on 32 vCPUs (Intel Xeon).", "PBEsol relaxation and displacements, in VASP, in the small cell (72 atoms): 1,264 s on 16 vCPUs (Intel Xeon).", "RPBE relaxation and displacements, in VASP, in the small cell (72 atoms): 842 s on 16 vCPUs (AMD EPYC).", "r²SCAN single point at another spin, in VASP, in the small cell, 2 runs (72 atoms): 158 to 265 s each on 16 vCPUs (AMD EPYC, Intel Xeon)."]}